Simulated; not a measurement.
{"title": "Cl dissolved in Mo₂C, between its sites and at its vacancies", "series": ["Cl in conducting carbides, at vacancies", "Cl in conducting carbides, between the sites", "Light impurities in Mo₂C, at C vacancies", "Light impurities in Mo₂C, at Mo vacancies", "Light impurities in Mo₂C, between the sites"], "method": "Plane-wave PAW DFT in VASP 6.6.1, in a neutral periodic cell of the ideal crystal, of fixed size, with no spin–orbit coupling. The supercells have no spin, though PBEsol tested the guest's main structures for a moment. The learned potentials PET-OMat-S 1.0 and PET-MAD-S 1.6 proposed structures and shaped the optimiser's steps, and give none of the values. r²SCAN relaxed them with quicker settings: a coarse 2×2×2 k-mesh, a smearing of 0.2 eV, a cutoff of 400 eV, and softer PAW datasets, some with fewer semicore shells. Those also gave the guest's force constants, by central differences with the host held still. Its final energies are single points at 500 eV, with the recommended or harder datasets, on a 5×5×4 mesh in the coarse mesh's density (Harris's energy), extrapolated from a smearing of 0.1 eV to none. For those each structure was given any symmetry that it had within 0.1 Å, and stretched to those datasets' lattice, which was relaxed at 800 eV. r²SCAN+rVV10, PBEsol and RPBE gave single points at those structures on the coarse mesh, stretched to each one's own lattice (for r²SCAN+rVV10 only to first order, by the pressure), and take r²SCAN's correction for the mesh and its force constants. Each relaxed its own gases and elements.", "search": "Each potential relaxed the guest from starts all over the crystal and within 2.8 Å of each vacancy, and shook the lowest forms. Forms with a neighbour of another element in the vacancy, and the guest at that neighbour's site, were also sought. r²SCAN screened the unlike low ones by single points, and relaxed the likeliest. A lower form can be missed, and the guest meets no other defect or guest. Twenty random cases were searched again, harder and from another seed but with the same potentials. They gave no lower interstitial, and one trap that was 0.04 eV lower. ", "definitions": "A solution energy is that of putting one guest atom in the crystal, in the lowest form found, and is positive where that costs energy. It's static unless it has the zero-point energies, of the guest and the gas alone. At a vacancy the guest may take the empty site or lie beside it, and the removed atom joins its own pure element (diamond; body-centred cubic Mo), so those energies are lower in a crystal that is poor in that element, and the sites are not for one equilibrium. A binding energy is that gained when an interstitial guest meets a vacancy that is already there. A solubility is the guests per host atom in equilibrium with 1 bar of each named gas, for an ideal gas and guests that don't meet. Above about −2 it only says how far the guest's activity must fall for the solution to be dilute, and any compound that the guest forms with the host would cap it. Values at a temperature count the guest's own harmonic vibrations and its equivalent places, but not the host's vibrations, expansion, melting or changes of phase, which can be worth a decade or two. A relaxation volume is the defect's swelling of the crystal at a fixed shape: the rise in the cell's pressure times its volume, over the bulk modulus for an even scaling of the perfect crystal. A free crystal's can differ much where the crystal is anisotropic or its atoms shift under pressure, and a small one even in sign. The strain energy is roughly what the even swelling would release, and hasn't been taken off.", "known_errors": "We found no sound measurement for this sort of guest and host, so these values are unchecked. In tests, a still finer mesh moved solution and binding energies by up to 0.07 eV (6%) in eight cases, harder datasets at 600 eV by up to 0.04 eV (1%) in six, and a self-consistent density moved five solution energies by up to 0.03 eV (1%). Seventeen metals' vacancies were within 3% of a second program's. The fine mesh's own correction can be 0.6 eV (20 to 60%), so the other methods, which borrow it, aren't wholly independent. The cell's size wasn't tested. Relaxation volumes come from the coarse mesh, and were up to 12% off for five interstitials, and probably about 20% for copper's vacancy, though one doubtful test gave 50%.", "doubts": ["Some of these results are doubtful; see the notes after them."], "host": {"name": "Mo₂C", "structure": "anti-α-PbO₂ type", "space_group": "Pbcn (60)", "r²SCAN lattice constants, Å": [4.728, 6.056, 5.215], "r²SCAN bulk modulus, under a uniform stretch with no relaxation, GPa": 315, "supercell": "144 sites, about 12 Å or more from their images", "formation energy, eV per atom": {"r²SCAN": -0.17, "r²SCAN+rVV10": -0.17, "PBEsol": -0.2, "RPBE": -0.18}, "r²SCAN mean Bader charges, e": {"Mo": 0.77, "C": -1.54}}, "forms": {"as an interstitial": {"solution energy, eV": {"from Cl₂ gas": {"static": {"r²SCAN": 4.87, "r²SCAN+rVV10": 4.72, "PBEsol": 4.74, "RPBE": 5.34}, "with zero-point energies": {"r²SCAN": 4.92, "r²SCAN+rVV10": 4.77, "PBEsol": 4.79, "RPBE": 5.39}}, "from HCl, leaving H₂": {"static": {"r²SCAN": 5.85, "r²SCAN+rVV10": 5.69, "PBEsol": 5.68, "RPBE": 6.25}, "with zero-point energies": {"r²SCAN": 5.87, "r²SCAN+rVV10": 5.7, "PBEsol": 5.69, "RPBE": 6.27}}}, "agreement": "r²SCAN, r²SCAN+rVV10, PBEsol and RPBE put the static solution energy from Cl₂ gas from 4.72 to 5.34 eV, a spread of 13% of r²SCAN's value.", "log₁₀ of the solubility in this form": {"under Cl₂": {"100 °C": {"r²SCAN": -71.5, "r²SCAN+rVV10": -69.4, "PBEsol": -69.7, "RPBE": -77.7}, "400 °C": {"r²SCAN": -41.9, "r²SCAN+rVV10": -40.7, "PBEsol": -40.9, "RPBE": -45.4}, "800 °C": {"r²SCAN": -28.1, "r²SCAN+rVV10": -27.4, "PBEsol": -27.5, "RPBE": -30.3}}, "under HCl and H₂": {"100 °C": {"r²SCAN": -84.8, "r²SCAN+rVV10": -82.6, "PBEsol": -82.4, "RPBE": -90.2}, "400 °C": {"r²SCAN": -49.5, "r²SCAN+rVV10": -48.2, "PBEsol": -48.2, "RPBE": -52.5}, "800 °C": {"r²SCAN": -33.0, "r²SCAN+rVV10": -32.2, "PBEsol": -32.2, "RPBE": -34.9}}}, "r²SCAN's lowest form": {"form": "The guest lies 1.67 Å from the nearest site, which is one of Mo. Site with no atom of its own within 0.7 Å: C (1.8 Å from the guest). An atom of C (4.0 Å from the guest) lies off the sites, or shares one.", "guest's nearest atoms' distances, Å": {"Mo": [2.26, 2.26, 2.28, 2.43, 2.59, 2.73], "C": [2.85, 2.86, 2.93]}, "guest's Bader charge, e": -0.84, "guest's Bader volume, Å³": 13.7, "quanta of the guest's vibrations, meV": [34, 48, 49], "relaxation volume, Å³": 15.8, "strain energy of the fixed cell, eV": 0.14, "atoms around the guest (x y z from it, Å)": "Mo -0.69 -1.96 -0.90; Mo -0.67 -0.22 2.15; Mo -0.97 1.80 -1.01; Mo 1.78 -0.23 -1.64; Mo 1.87 1.41 1.11; Mo 1.79 -1.79 1.04; C 0.53 1.32 -2.48; C 0.55 2.80 0.13; C 2.92 -0.21 0.16; C 0.57 1.36 2.77; C 0.58 -3.28 0.16; Mo -0.63 -0.20 -3.36; Mo -2.97 1.35 1.05; Mo -3.00 -0.17 -1.65; Mo -0.65 2.82 1.85"}}, "at the C vacancy": {"lone vacancy's formation energy, eV": {"r²SCAN": 1.02, "r²SCAN+rVV10": 1.03, "PBEsol": 1.08, "RPBE": 0.96}, "solution energy, with the making of the vacancy, eV": {"from Cl₂ gas": {"static": {"r²SCAN": 4.43, "r²SCAN+rVV10": 4.3, "PBEsol": 4.21, "RPBE": 4.81}, "with zero-point energies": {"r²SCAN": 4.48, "r²SCAN+rVV10": 4.35, "PBEsol": 4.26, "RPBE": 4.86}}, "from HCl, leaving H₂": {"static": {"r²SCAN": 5.41, "r²SCAN+rVV10": 5.27, "PBEsol": 5.15, "RPBE": 5.72}, "with zero-point energies": {"r²SCAN": 5.42, "r²SCAN+rVV10": 5.28, "PBEsol": 5.16, "RPBE": 5.74}}}, "binding energy, eV": {"static": {"r²SCAN": 1.46, "r²SCAN+rVV10": 1.45, "PBEsol": 1.61, "RPBE": 1.49}, "with zero-point energies": {"r²SCAN": 1.46, "r²SCAN+rVV10": 1.45, "PBEsol": 1.61, "RPBE": 1.49}}, "agreement": "r²SCAN, r²SCAN+rVV10, PBEsol and RPBE put the static binding energy from 1.45 to 1.61 eV, a spread of 11% of r²SCAN's value.", "log₁₀ of the vacancies per host atom that would trap half of the guests": {"100 °C": {"r²SCAN": -19.9, "r²SCAN+rVV10": -19.8, "PBEsol": -21.9, "RPBE": -20.3}, "400 °C": {"r²SCAN": -11.1, "r²SCAN+rVV10": -11.1, "PBEsol": -12.2, "RPBE": -11.3}, "800 °C": {"r²SCAN": -7.0, "r²SCAN+rVV10": -7.0, "PBEsol": -7.8, "RPBE": -7.2}}, "in r²SCAN": {"form": "The guest is on a site of C, 0.13 Å from its centre.", "guest's nearest atoms' distances, Å": {"Mo": [2.25, 2.29, 2.29, 2.31, 2.35, 2.36]}, "guest's Bader charge, e": -1.02, "guest's Bader volume, Å³": 13.4, "quanta of the guest's vibrations, meV": [35, 45, 47], "relaxation volume, Å³": 11.0, "strain energy of the fixed cell, eV": 0.07, "atoms around the guest (x y z from it, Å)": "Mo 1.02 -1.73 -1.03; Mo 1.14 1.72 -0.99; Mo 1.16 0.06 1.97; Mo -1.31 -1.63 0.97; Mo -1.42 0.05 -1.88; Mo -1.40 1.64 0.95; C -0.16 1.55 2.64; C -0.13 1.54 -2.65"}}, "at the Mo vacancy": {"lone vacancy's formation energy, eV": {"r²SCAN": 2.5, "r²SCAN+rVV10": 2.67, "PBEsol": 2.91, "RPBE": 2.43}, "solution energy, with the making of the vacancy, eV": {"from Cl₂ gas": {"static": {"r²SCAN": 3.37, "r²SCAN+rVV10": 3.27, "PBEsol": 3.56, "RPBE": 3.86}, "with zero-point energies": {"r²SCAN": 3.42, "r²SCAN+rVV10": 3.31, "PBEsol": 3.6, "RPBE": 3.9}}, "from HCl, leaving H₂": {"static": {"r²SCAN": 4.35, "r²SCAN+rVV10": 4.24, "PBEsol": 4.49, "RPBE": 4.77}, "with zero-point energies": {"r²SCAN": 4.36, "r²SCAN+rVV10": 4.25, "PBEsol": 4.5, "RPBE": 4.78}}}, "binding energy, eV": {"static": {"r²SCAN": 4.01, "r²SCAN+rVV10": 4.12, "PBEsol": 4.09, "RPBE": 3.91}, "with zero-point energies": {"r²SCAN": 4.01, "r²SCAN+rVV10": 4.13, "PBEsol": 4.1, "RPBE": 3.91}}, "agreement": "r²SCAN, r²SCAN+rVV10, PBEsol and RPBE put the static binding energy from 3.91 to 4.12 eV, a spread of 5% of r²SCAN's value.", "log₁₀ of the vacancies per host atom that would trap half of the guests": {"100 °C": {"r²SCAN": -54.3, "r²SCAN+rVV10": -55.9, "PBEsol": -55.6, "RPBE": -53.0}, "400 °C": {"r²SCAN": -30.2, "r²SCAN+rVV10": -31.1, "PBEsol": -30.9, "RPBE": -29.5}, "800 °C": {"r²SCAN": -19.1, "r²SCAN+rVV10": -19.6, "PBEsol": -19.5, "RPBE": -18.6}}, "in r²SCAN": {"form": "The guest lies 0.99 Å from the nearest site, which is one of Mo. Sites with no atom of their own within 0.7 Å: Mo (1.0 Å from the guest), C (1.8 Å from the guest). An atom of C (2.7 Å from the guest) lies off the sites, or shares one.", "guest's nearest atoms' distances, Å": {"Mo": [2.34, 2.36, 2.38], "C": [2.7, 2.77, 2.8, 3.04]}, "guest's Bader charge, e": -0.64, "guest's Bader volume, Å³": 15.5, "quanta of the guest's vibrations, meV": [39, 41, 43], "relaxation volume, Å³": 5.0, "strain energy of the fixed cell, eV": 0.01, "atoms around the guest (x y z from it, Å)": "Mo 1.33 -0.05 -1.93; Mo 1.46 -1.67 0.80; Mo 1.46 1.66 0.87; C -2.03 -1.51 -0.94; C -2.17 0.01 1.71; C -2.15 1.52 -0.95; C 2.54 0.00 1.66; C 2.53 1.47 -0.97; Mo -1.01 1.46 2.60; Mo -0.98 -3.05 -0.14; Mo -1.08 -1.55 2.62; Mo -1.07 3.09 -0.06; Mo -1.03 1.55 -2.71; Mo -1.00 -1.52 -2.73; C 0.10 -2.99 1.66; C 0.09 3.04 1.67"}}}, "notes_on_the_results": {"doubts": ["This crystal has empty places, and in the lowest interstitial at least one of its atoms has left its own site, which may take a high barrier. The values assume that such an atom stays near, though it may go off altogether and leave the guest with a vacancy. By the quicker settings, the guest in the undisturbed crystal lies about 0.4 eV higher, and would have a higher solution energy, a stronger binding to vacancies and perhaps a lower barrier, by up to that much."]}, "run_times": ["a perfect crystal, relaxed in r²SCAN in VASP, 4 runs (1 to 12 atoms): 68 to 1,461 s each on 32 vCPUs (AMD EPYC, Intel Xeon).", "a perfect crystal, relaxed in PBEsol in VASP, 3 runs (1 to 12 atoms): 40 to 819 s each on 32 vCPUs (AMD EPYC).", "a perfect crystal, relaxed in RPBE in VASP, 3 runs (1 to 12 atoms): 35 to 902 s each on 32 vCPUs (AMD EPYC, Intel Xeon).", "a perfect crystal, relaxed in r²SCAN+rVV10 in VASP, 3 runs (1 to 12 atoms): 50 to 835 s each on 32 vCPUs (AMD EPYC, Intel Xeon).", "a reference gas, relaxed in r²SCAN in VASP, with its vibrations, 3 runs (2 atoms): 197 to 272 s each on 16 vCPUs (AMD EPYC).", "a reference gas, relaxed in PBEsol in VASP, with its vibrations, 3 runs (2 atoms): 118 to 195 s each on 16 vCPUs (AMD EPYC).", "a reference gas, relaxed in RPBE in VASP, with its vibrations, 3 runs (2 atoms): 90 to 118 s each on 16 vCPUs (AMD EPYC).", "a reference gas, relaxed in r²SCAN+rVV10 in VASP, with its vibrations, 3 runs (2 atoms): 550 to 918 s each on 16 vCPUs (AMD EPYC).", "single points in r²SCAN and r²SCAN+rVV10 in VASP, with Bader charges by critic2, and r²SCAN's levels on the fine mesh, 11 runs (143 to 145 atoms): 6,615 to 19,139 s each on 32 vCPUs (AMD EPYC, Intel Xeon).", "a PBEsol single point in VASP, on the coarse mesh, 11 runs (143 to 145 atoms): 1,080 to 2,398 s each on 16 vCPUs (AMD EPYC, Intel Xeon).", "a RPBE single point in VASP, on the coarse mesh, 11 runs (143 to 145 atoms): 1,597 to 3,221 s each on 16 vCPUs (AMD EPYC, Intel Xeon).", "a search for forms and paths with the learned potential PET-OMat-S 1.0, which only proposes structures (145 atoms): 864 s on 8 vCPUs (AMD EPYC).", "a search for forms and paths with the learned potential PET-MAD-S 1.6, which only proposes structures (145 atoms): 1,677 s on 8 vCPUs (Intel Xeon).", "the choice of the next runs, with any further paths from the learned potential PET-OMat-S 1.0, 8 runs: 2 to 4 s each on 4 vCPUs (AMD EPYC, Intel Xeon).", "a r²SCAN single point in VASP, to screen a proposed structure, 68 runs (143 to 145 atoms): 1,112 to 3,446 s each on 16 vCPUs (AMD EPYC, Intel Xeon).", "a r²SCAN relaxation in VASP, with the guest's force constants, 7 runs (144 to 145 atoms): 3,250 to 7,712 s each on 32 vCPUs (AMD EPYC, Intel Xeon).", "a r²SCAN search for a saddle in VASP, with the guest's force constants and a descent to its ends, 5 runs (145 atoms): 8,344 to 19,352 s each on 32 vCPUs (AMD EPYC, Intel Xeon).", "PBEsol single points in VASP, with and without spin, 4 runs (144 to 145 atoms): 3,873 to 6,071 s each on 16 vCPUs (AMD EPYC, Intel Xeon).", "a search for single sites' forms with the learned potential PET-MAD-S 1.6, which only proposes structures, 2 runs (143 atoms): 380 to 701 s each on 4 vCPUs (AMD EPYC, Intel Xeon).", "a search for single sites' forms with the learned potential PET-OMat-S 1.0, which only proposes structures, 2 runs (143 atoms): 536 to 617 s each on 4 vCPUs (AMD EPYC).", "a r²SCAN relaxation in VASP, 2 runs (143 atoms): 2,231 to 2,242 s each on 32 vCPUs (AMD EPYC, Intel Xeon).", "a search for the guest's forms at a vacancy with the learned potential PET-OMat-S 1.0, which only proposes structures, 4 runs (144 atoms): 174 to 462 s each on 8 vCPUs (AMD EPYC, Intel Xeon).", "a search for the guest's forms at a vacancy with the learned potential PET-MAD-S 1.6, which only proposes structures, 2 runs (144 atoms): 224 to 262 s each on 8 vCPUs (Intel Xeon)."]}